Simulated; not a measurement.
{"formula": "Ra2AcSbO6", "space_group": "R-3", "property": "orbital make-up of the electronic states", "method": {"name": "r²SCAN, with Löwdin's projections of the states", "program": "our DFT code", "known_error": "In our tests on 61 crystals, our DFT code and VASP agreed within 0.05 eV on a centre and 1 point on a share nine times in ten, but another choice of orbitals often changes a share by 10 to 60% of itself, and typically moves a centre by 0.1 eV, or by 0.3 for an early metal's d and 0.7 for a metal's p."}, "notes": ["Our DFT code projects the states on free atoms' orbitals, made orthogonal by Löwdin's method, and our own script averages over energy, so counts and shares are approximate.", "A shell's centre is the mean energy of the middle 80% of its filled states, over all its element's atoms, and its marks are the means around their 10% and 90% points. Its count includes its share of the bonds, so a formally empty shell has one too.", "What a shell has below the lowest energy that is counted, as in the 2s bands of N, O and F, is left out, so its count can be short.", "Energies are from the valence-band top, and states are counted down to −12 eV, or −17 for Sb 5s. A shell may have gaps between its marks, so its centre is a mean and needn't be a level. Weight in a distant band can pull a mark far out, and the centre too.", "The shares of the highest filled and the lowest empty state are means over any states that are degenerate with them. Those within 0.3 eV can differ, since a flatter band nearby can outweigh that state.", "The empty d shell of Ra is projected on for the shares, and not for the counts.", "The d shells of Ra and Ac are wide enough to take in part of the neighbours' states, so their weight in the filled states can be too high.", "The f shell of Ac is empty in the free atom, so its count is mixed in from other states, and its weight in the filled states depends much on the projection.", "These states are calculated without spin–orbit coupling, which would split Sb 5p.", "The remaining notes are on the crystal's structure and ground state.", "Nearly all the compounds of Ra from which the hull is built are copies of like elements' compounds, so a missing competing phase is likelier than usual.", "The gap in r²SCAN is typically 20 to 30% too narrow, by our tests.", "With spin–orbit coupling a gap in r²SCAN is usually too narrow, so it needn't be nearer the real one than the gap without."], "caution": "Some of these results are doubtful; see the notes after them.", "structure": {"cell": {"a": 6.276, "c": 15.237}, "sites": [["Ra", "6c", 0, 0, 0.2512], ["Ac", "3a", 0, 0, 0], ["Sb", "3b", 0, 0, 0.5], ["O", "18f", 0.0347, 0.4816, 0.2425]], "relaxed_in": "r²SCAN", "starting_structure": "a guess, made by putting other elements into another crystal's structure, with its cell estimated from like compounds, by learned potentials and a fit to DFT's volumes"}, "values": {"filled_shells": {"Ac 6d": {"electrons_per_atom": 1.4, "centre_eV": -2.43, "lower_mark_eV": -8.1, "upper_mark_eV": -0.9}, "Ac 5f": {"electrons_per_atom": 0.6, "centre_eV": -1.74, "lower_mark_eV": -7.7, "upper_mark_eV": -0.5}, "Sb 5s": {"electrons_per_atom": 0.7, "centre_eV": -6.68, "lower_mark_eV": -9.3, "upper_mark_eV": -6.3}, "Sb 5p": {"electrons_per_atom": 1.2, "centre_eV": -3.57, "lower_mark_eV": -6.1, "upper_mark_eV": -2.8}, "O 2p": {"electrons_per_atom": 5.1, "centre_eV": -1.4, "lower_mark_eV": -4.2, "upper_mark_eV": -0.2}}, "shares_within_0.3_eV_of_the_valence_band_top_percent": {"O 2p": 93, "Ra 6d": 2, "Ac 5f": 1, "the rest": 4}, "shares_within_0.3_eV_of_the_conduction_band_bottom_percent": {"O 2p": 13, "Sb 5s": 11, "Ra 6d": 1, "the rest": 74}, "shares_of_the_highest_filled_state_percent": {"O 2p": 95, "Ra 6d": 1, "the rest": 4}, "shares_of_the_lowest_empty_state_percent": {"O 2p": 11, "Sb 5s": 10, "the rest": 79}}, "ground_state": {"method": "r²SCAN", "program": "our DFT code", "energy_above_hull_meV_per_atom": 0, "magnetic_order": "none"}, "notes_on_the_results": {"notes": ["The rest of the states lies in shells that aren't named, such as most elements' outer s, or in no orbital, as between the atoms. At the conduction-band bottom it is so large that the named shells are a poor description. Most metals' empty p shells aren't projected on, so their neighbours' counts and shares take in part of that weight."]}, "run_times": {"this_property": ["Our DFT code, r²SCAN single point with density of states, 2 runs (10 atoms, 5×5×5 k-mesh, 11×11×11 k-mesh for the density of states): 17 to 26 s each on 16 vCPUs.", "Of these, the runs added for the analysis of the shells (methods run: r²SCAN) used 6.9 vCPU-minutes.", "Of these, the runs added for the analysis of the band edges (methods run: r²SCAN) used 4.5 vCPU-minutes.", "A calculation may also rest on runs that weren't added for it."]}}